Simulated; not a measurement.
{"property": "binding of a point defect to a dislocation", "host": "Al", "host_structure": "fcc", "dislocation": "1/2⟨110⟩ edge dislocation", "burgers_vector": "1/2⟨110⟩, 2.84 Å long", "line": "⟨112⟩", "glide_plane": "{111}", "defect": "Re in place of Al", "series": ["Substitutes for Al, and its vacancy, at the 1/2⟨110⟩ edge dislocation in Al, by defect", "Re in place of Al at the dislocations of Al, by dislocation", "Substitutional Re at the 1/2⟨110⟩ edge dislocation in fcc elements, by host"], "definition": "The defect's energy in the perfect crystal less that at its best place found at the core, each over the same cell without it, so that a positive value means attraction. The defect is defined by the atoms added and removed, and may take any shape.", "cell": "A periodic cell of 744 atoms, 9.8 Å long along the line, has two straight dislocations of opposite sign. Each lies 25 Å from the nearest other, and the cell was strained to cancel its mean normal stresses across the line, which leaves shear stresses of up to 0.4 GPa. Like dislocations repeat every 44 Å on a glide plane, which makes a split or spread core narrower than a lone one. One dislocation takes the defect.", "method": "Plane-wave PAW DFT in our DFT code, at 0 K, with no vibrations or spin–orbit coupling. Every run has a cutoff of 330 eV (the middle of its fade, and below the program's default for many elements) and Gaussian smearing of 0.25 eV. PBEsol relaxed the structures, at its own lattice. The values in r²SCAN and RPBE are single points on those, scaled to each one's own volume. Each supercell's energy follows our DFT code's search for lower electronic states, magnetic ones included. The reference is a perfect supercell of 288 atoms with the same length along the line. Forces are under 0.02 eV/Å, with the atoms over 11 Å across the line from the defect held, on a 1×1×2 k-mesh that is shifted by a quarter step. Half-shifted meshes of 2×2×7 and 3×3×7 in the two cells, run from the same moments with no new search, change PBEsol's binding by -0.05 eV, which is added to each method's value. They also decide between places within 0.08 eV.", "search": "At the core the learned potential PET-MAD made 45 relaxations, from unlike sites and from random leaps. DFT relaxed 6 structures: the lowest of those and some sites picked for their strain or bonding. The perfect crystal was searched likewise, with 1 in DFT.", "known_errors": "This kind of calculation narrowly missed its check against measurements. r²SCAN gave 9 of 13 bindings within a factor of 1.5 (median error 18%), while H in Al, N in Fe, O in Ta and Ag in Al were 36 to 70% too weak. Differences between like cases had 13 of 16 signs right, but a median error of 53%, where 50% was allowed. That covers only the hosts Al, Fe, Ni, Cu, Ag, Ta and W. In a test with embedded-atom potentials, this cell bound a vacancy 16% more strongly in Al and 26% more strongly in Cu than a cell over twice as wide. In 5 DFT repeats, a line at least half as long again changed the binding by 0.015 eV (3%) on average. In 11 random cases, a search twice as wide and from another seed changed none by over 0.03 eV (3%). On nine bindings in Al, Cu, Mo and W, eight of them in smaller cells, r²SCAN in VASP differed by 0.012 eV (2%) on average, and by at most 0.035 eV (9%). On 27 in Al, Nb and Ta it differed by 0.029 eV (4%) on average, and most for Fe, whose moments differed too: by 0.12 eV (14%) in Ta, and by 0.23 eV in Nb, where our DFT code found no binding. In 58 tests of r²SCAN, PBEsol and RPBE on small cells, these settings gave forces within 0.5% of those at 600 eV with the default cores.", "binding_energy_eV": {"PBEsol": 0.07, "r²SCAN": 0.03, "RPBE": 0.07}, "agreement": "At least one is within 0.03 eV of zero, so the sign is unsure. They span 0.04 eV, or 71% of their mean size.", "second_code": {"about": "r²SCAN single points on the same structures and k-points, in VASP at 520 eV with its own PAW files and from the same starting moments, without the finer meshes' correction.", "binding_eV": {"VASP": 0.08, "our DFT code": 0.09}}, "by_place": {"about": "PBEsol's binding at each unlike place that it relaxed, on the relaxations' mesh, plus the finer meshes' change of the best place's binding. So the other rows can be 0.1 eV off.", "columns": ["x from the core's middle (Å)", "y", "the clean site's volume (% over the crystal's)", "nearest atoms", "binding (eV)"], "rows": [[4.6, -1.1, -1.9, "11 Al at 2.62–2.79 Å", 0.07], [3.2, -1.1, -2.0, "11 Al at 2.61–2.79 Å", 0.07], [3.4, -12.7, 0.0, "12 Al at 2.75–2.77 Å", 0.02, "between the dislocations"], [1.8, -1.1, -1.7, "11 Al at 2.61–2.78 Å", 0.02], [3.3, -3.4, -2.4, "12 Al at 2.67–2.82 Å", 0.01], [-2.3, 1.4, 8.0, "12 Al at 2.69–2.92 Å", -0.44]]}, "structures_in_PBEsol": {"about": "Of the main states. Atoms are given in Å from the guest, with z along the line, and at the core y normal to {111}. The crystal's nearest neighbours are 2.84 Å apart. A Löwdin charge depends on its basis, and suits only a comparison of the two places.", "clean_core": {"atoms_unlike_the_crystal's_by_common_neighbour_analysis_in_4.92_ang_of_line": {"hcp": 7, "other": 8}}, "at_the_core": {"ang_from_the_core's_middle": 4.7, "side": "the extra half-plane's (compressed)", "clean_site's_Voronoi_volume_percent_over_the_crystal's": -1.9, "nearest_atoms": "11 Al at 2.62–2.79 Å", "ang_off_its_site": 0.1, "host_atoms_that_moved_over_0.3_bonds": 0, "Lowdin_charge_e": 0.06, "moment_added_to_the_cell_muB": 0.0, "atoms": ["Re 0.00 0.00 0.00", "Al -2.61 0.12 -0.07", "Al 2.62 0.28 0.09", "Al -1.32 0.13 2.31", "Al 1.43 -2.13 -0.74", "Al 1.30 0.20 -2.33", "Al -1.28 -2.25 -0.75", "Al 0.70 2.38 1.06", "Al -0.73 2.32 -1.26", "Al 0.07 -2.19 1.65", "Al -1.30 -0.03 -2.45", "Al 1.32 0.12 2.46", "Al -2.51 2.49 1.32", "Al 2.34 2.61 -1.47", "Al -2.68 -2.32 1.69", "Al 2.85 -2.14 1.75", "Al 0.09 -2.29 -3.29"]}, "in_the_perfect_crystal": {"nearest_atoms": "12 Al at 2.75–2.77 Å", "ang_off_its_site": 0.0, "host_atoms_that_moved_over_0.3_bonds": 0, "Lowdin_charge_e": 0.1, "moment_added_to_the_cell_muB": 0.0, "atoms": ["Re 0.00 0.00 0.00", "Al 0.00 -2.25 1.59", "Al 0.00 2.25 -1.59", "Al -1.38 -2.25 -0.80", "Al 2.76 0.00 0.00", "Al 1.38 2.25 0.81", "Al -2.76 0.00 0.00", "Al 1.38 -2.26 -0.81", "Al -1.38 2.26 0.81", "Al 1.38 0.00 2.39", "Al -1.38 0.00 -2.39", "Al 1.37 0.00 -2.40", "Al -1.37 0.00 2.40", "Al 2.87 -2.34 1.65", "Al -2.87 2.34 -1.65", "Al 2.87 2.34 -1.65", "Al -2.87 -2.34 1.65", "Al 0.00 -2.33 -3.35", "Al 0.00 2.33 3.35"]}}, "run_times": ["PBEsol relaxation of the host alone in the dipole's cell, with a search for lower electronic states, in our DFT code (744 atoms): 41 s on one H100.", "a search of a defect's sites and shapes, with the learned potential PET-MAD, 2 runs (288 to 744 atoms): 103 to 216 s each on 16 vCPUs (AMD EPYC).", "PBEsol relaxation of the defect in the dipole's cell, with a search for lower electronic states, in our DFT code, 6 runs (744 atoms): 50 to 55 s each on one H100.", "PBEsol single point of the host alone in the dipole's cell, on a finer mesh, in our DFT code (744 atoms): 31 s on one H100.", "PBEsol single point of the defect in the dipole's cell, on a finer mesh, in our DFT code, 3 runs (744 atoms): 34 to 35 s each on one H100.", "r²SCAN single point of the defect in the dipole's cell, with a search for lower electronic states, in our DFT code (744 atoms): 63 s on one H100.", "r²SCAN single point of the host alone in the dipole's cell, with a search for lower electronic states, in our DFT code (744 atoms): 47 s on one H100.", "RPBE single point of the defect in the dipole's cell, with a search for lower electronic states, in our DFT code (744 atoms): 41 s on one H100.", "RPBE single point of the host alone in the dipole's cell, with a search for lower electronic states, in our DFT code (744 atoms): 30 s on one H200.", "PBEsol relaxation of the host alone in the perfect supercell, with a search for lower electronic states, in our DFT code (288 atoms): 209 s on 8 vCPUs (AMD EPYC).", "PBEsol relaxation of the defect in the perfect supercell, with a search for lower electronic states, in our DFT code (288 atoms): 795 s on 8 vCPUs (Intel Xeon).", "PBEsol single point of the host alone in the perfect supercell, on a finer mesh, in our DFT code (288 atoms): 161 s on 32 vCPUs (AMD EPYC).", "PBEsol single point of the defect in the perfect supercell, on a finer mesh, in our DFT code (288 atoms): 228 s on 32 vCPUs (AMD EPYC).", "r²SCAN single point of the defect in the perfect supercell, with a search for lower electronic states, in our DFT code (288 atoms): 649 s on 8 vCPUs (AMD EPYC).", "r²SCAN single point of the host alone in the perfect supercell, with a search for lower electronic states, in our DFT code (288 atoms): 309 s on 8 vCPUs (AMD EPYC).", "RPBE single point of the defect in the perfect supercell, with a search for lower electronic states, in our DFT code (288 atoms): 357 s on 8 vCPUs (AMD EPYC).", "RPBE single point of the host alone in the perfect supercell, with a search for lower electronic states, in our DFT code (288 atoms): 231 s on 8 vCPUs (AMD EPYC)."]}